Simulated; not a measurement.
{"property": "how strain changes a point defect's energies", "host": "monoclinic ZrO2", "formula": "ZrO2", "defect": "Ca on a site of Zr paired with Si on a site of Zr", "symbol": "Ca_Zr–Si_Zr", "method": "Plane-wave PAW DFT, in a supercell of 144 sites with one k-point away from Γ, Gaussian smearing of 0.01 eV and no symmetry, at 0 K and without vibrations, dispersion or spin–orbit coupling. Each charge starts from its own lowest site, structure and spin, which a search of many sites, rebonded shapes and random moves had found in r²SCAN and HSE06, without strain and with an older build. HSE06 relaxed the atoms to 0.005 eV/Å without strain, and to 0.01 at each strain of the series. DD-r²SCAN and r²SCAN each moved the atoms again, without strain. Each method has its own lattice and elastic constants, and its cutoff's middle is 510 eV in HSE06, 570 eV in DD-r²SCAN and 570 eV in r²SCAN. DD-r²SCAN is a dielectric-dependent global hybrid on r²SCAN, whose 20.6% of exact exchange is the inverse of r²SCAN's optical permittivity. Each relaxed cell was searched for lower electronic states. A strained one starts from the unstrained structure and magnetic order, so another form may come lower under strain. Dipoles come from the stress less the perfect supercell's, averaged over the defect's own symmetry. Charged formation energies have Kumagai and Oba's correction, with r²SCAN's static permittivity and its slope in the strain. Their dipoles take the band edge's own slope, in place of the program's estimated offset.", "known_error": "Against measurements, and as a share of their mean size, HSE06 missed the volumes of 12 dopants in Si, Ge, GaAs and diamond by 20% on average, the pressure shifts of 16 levels in Si, Ge, GaAs and InP by 19%, and the traceless dipoles of 6 defects in Si and diamond by 26%, with every clear sign right. Most of those levels' shifts are largely the band's own. No other host was checked, and so no oxide or nitride.", "definitions": "Strain and stress are positive in tension. The conventional cell's a lies along x and its b in the plane of x and y, and tensors are listed as xx, yy, zz, yz, xz and xy. The elastic dipole is minus the formation energy's slope in the strain, with the atoms' chemical potentials fixed. The relaxation volume is that energy's slope in the pressure, where 1 Å³ is 6.24 meV/GPa. It's the crystal's change of volume at a fixed number of sites. An atom's listed neighbours are only its nearest, and may leave out bonds that are over about a tenth longer. A charged defect's values depend on where its electrons go, and have the Fermi level tied to the valence band's top unless they name the conduction band. Where a strain splits either edge, dipoles and slopes take its mean, while the series takes the highest valence state and the lowest conduction one. Under biaxial strain the crystal is a film on the named plane with a free face, and under uniaxial stress a bar along the named direction with free sides, both by linear elasticity. The values hold only for the printed form and its copies under the host's symmetry. Any form on an unlike site or along an unlike bond wasn't strained, though it can lie close in energy and have slopes of the other sign.", "notes": ["By the search it can also take the charge -3 and 0, at which it wasn't strained."], "host_crystal": {"space_group": "P2_1/c", "a_b_c_Å": {"HSE06": [5.15, 5.197, 5.323], "DD-r²SCAN": [5.135, 5.199, 5.305], "r²SCAN": [5.153, 5.225, 5.33]}, "β_in_HSE06_degrees": 99.6, "volume_per_atom_Å3": {"HSE06": 11.71, "DD-r²SCAN": 11.65, "r²SCAN": 11.8}, "bulk_modulus_GPa": {"HSE06": 203, "DD-r²SCAN": 185, "r²SCAN": 176}, "elastic_constants_in_HSE06_GPa": {"C11": 344, "C12": 177, "C13": 107, "C15": 45, "C22": 393, "C23": 170, "C25": -6, "C33": 293, "C35": 1, "C44": 87, "C46": -10, "C55": 92, "C66": 130}, "band_gap_eV": {"HSE06": 5.3, "DD-r²SCAN": 6.02, "r²SCAN": 4.15}, "gap_under_pressure_meV_per_GPa": {"HSE06": -3.6, "DD-r²SCAN": 1.9, "r²SCAN": 0.8}, "dipole_to_add_per_unit_charge_for_the_conduction_band_in_HSE06_eV": [0.1, 3.7, -3.5, 0.0, -2.1, 0.0]}, "states": [{"charge": -2, "net_spin_μB": 0, "structure_in_HSE06": {"point_group_within_0.1_Å": "1", "in_words": "One Si has 4 O at 1.62 to 1.70 Å, and lies 0.57 Å from a site of Zr, which in the perfect crystal has 7 neighbours at a mean 2.15 Å. One Ca has 7 O at 2.19 to 2.42 Å and 1 Si at 3.00 Å, and lies on a site of Zr, which in the perfect crystal has 7 neighbours at a mean 2.15 Å. The host's other largest moves are O by 0.62 Å, O by 0.60 Å, O by 0.46 Å and O by 0.35 Å.", "nearest_atoms_Å": ["Ca -0.93 -0.13 -1.18", "Si 0.92 0.14 1.17", "O -0.31 -0.88 0.91", "O 0.29 1.49 1.90", "O 1.08 0.78 -0.35", "O 1.98 -0.79 2.12", "O 0.27 -1.80 -1.96", "O -1.77 1.38 -2.63", "O -2.17 1.42 0.12", "O -2.19 -1.31 -2.88", "O -2.67 -1.40 -0.08", "O 2.76 1.52 2.88", "O 3.44 1.52 -0.08"]}, "Bader_charges_and_volumes_in_HSE06": "Si +3.28 e and 3.1 Å³; Ca +1.60 e and 10.8 Å³; the perfect host's O -1.36 e and 12.7 Å³; the perfect host's Zr +2.73 e and 9.8 Å³", "elastic_dipole_eV": {"HSE06": [16.5, 0.8, 4.7, 6.4, -3.5, 6.8], "DD-r²SCAN": [17.8, -0.1, 7.7, 7.0, -3.9, 6.9], "r²SCAN": [16.9, -0.1, 7.2, 6.5, -3.6, 6.7]}, "relaxation_volume_Å3": {"HSE06": 7.6, "DD-r²SCAN": 11.4, "r²SCAN": 11.2}, "relaxation_volume_with_the_Fermi_level_at_the_conduction_band_Å3": {"HSE06": 8.7, "DD-r²SCAN": 10.7, "r²SCAN": 10.9}, "slopes_of_the_formation_energy": {"meV_per_%_of_biaxial_strain": {"(0 0 1)": {"HSE06": -143, "DD-r²SCAN": -113, "r²SCAN": -108}}, "meV_per_%_of_strain_under_uniaxial_stress": {"[1 0 0]": {"HSE06": -174, "DD-r²SCAN": -198, "r²SCAN": -186}}}}], "agreement_of_the_methods": "Each of the defect's volumes and slopes has 3 methods. Of the 4 that aren't close to zero, they agree on every sign, and their range is a median 22% of the largest size.", "series_in_HSE06": {"hydrostatic_pressure": {"volume_change_%": [-1.5, 0.0, 1.5], "pressure_GPa": [2.91, 0.0, -3.05], "band_gap_eV": [5.294, 5.296, 5.311], "charge_-2": {"change_in_formation_energy_meV": [160, 0, -132], "mean_distance_from_Si_to_its_4_nearest_O_Å": [1.66, 1.661, 1.663], "mean_distance_from_Ca_to_its_7_nearest_O_Å": [2.319, 2.333, 2.348]}}, "biaxial_strain_on_(0 0 1)": {"strain_%": [-2.0, -1.0, 0.0, 1.0, 2.0], "stress_GPa": [-8.19, -4.09, 0.0, 3.97, 7.74], "volume_change_per_unit_strain": 1.05, "band_gap_eV": [5.553, 5.396, 5.296, 5.226, 5.17], "rise_of_the_valence_top_beyond_its_mean_slope_meV": [-42, -12, 0, -10, -36], "charge_-2": {"change_in_formation_energy_meV": [272, 140, 0, -147, -314], "mean_distance_from_Si_to_its_4_nearest_O_Å": [1.656, 1.659, 1.661, 1.663, 1.663], "mean_distance_from_Ca_to_its_7_nearest_O_Å": [2.312, 2.322, 2.333, 2.344, 2.356]}}, "uniaxial_stress_along_[1 0 0]": {"strain_%": [-1.0, 0.0, 1.0], "stress_GPa": [-2.3, 0.0, 2.43], "volume_change_per_unit_strain": 0.47, "band_gap_eV": [5.296, 5.296, 5.285], "charge_-2": {"change_in_formation_energy_meV": [170, 0, -176], "mean_distance_from_Si_to_its_4_nearest_O_Å": [1.661, 1.661, 1.661], "mean_distance_from_Ca_to_its_7_nearest_O_Å": [2.329, 2.333, 2.338]}}}, "run_times": ["HSE06 relaxation and search for lower states of the perfect supercell, in the DFT code (144 atoms): 37 s on one H200.", "HSE06 relaxation and search for lower states, in the DFT code (144 atoms): 36 s on one H100.", "HSE06 relaxations and searches for lower states under strain of the perfect supercell, in the DFT code, 2 runs (144 atoms): 54 to 107 s each on one H100.", "HSE06 relaxations and searches for lower states under strain of the perfect supercell, in the DFT code (144 atoms): 51 s on one H200.", "HSE06 relaxations and searches for lower states under strain, in the DFT code (144 atoms): 211 s on one H100.", "DD-r²SCAN relaxation and search for lower states of the perfect supercell, in the DFT code (144 atoms): 49 s on one H200.", "DD-r²SCAN relaxation and search for lower states, in the DFT code (144 atoms): 47 s on one H100.", "r²SCAN relaxation and search for lower states of the perfect supercell, in the DFT code (144 atoms): 147 s on 8 vCPUs (AMD EPYC).", "r²SCAN relaxation and search for lower states, in the DFT code (144 atoms): 277 s on 8 vCPUs (AMD EPYC 9755)."]}